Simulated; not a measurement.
{"formula": "Fr2NaCdF6", "space_group": "Fm-3m", "property": "magnetic ground state among collinear orders", "method": {"name": "r²SCAN", "program": "dft", "known_error": "On oxides and halides that come out as metals without a U in our tests, it told rightly whether a magnet has a net moment or is an antiferromagnet in 25 of 44, and gave moments to 32 of 38 that have no magnetic order."}, "notes": ["The moments are spins alone, and a site's is that within a sphere whose radius is about 0.4 of its atom's shortest bond.", "The values with spin–orbit coupling rest on a further run, with no atom moved and the spins started along c. All the others leave it out.", "Nearly all the compounds of Fr from which the hull is built are copies of like elements' compounds, so a missing competing phase is likelier than usual.", "Without a U, r²SCAN can turn an insulating oxide or halide with moments into a metal.", "r²SCAN can give a metal moments that are too large, or that the real one lacks, and can choose the wrong order."], "caution": "Some of these results are doubtful; see the notes after them.", "values": {"magnetic_order": "ferromagnetic", "kind_of_order_is_decided_in_this_method": true, "net_moment_μB_per_formula_unit": 1.0, "magnetisation_T": 0.063, "site_moments_μB": {"Cd": 0.19, "F": 0.14}, "spin_polarisation_at_fermi_level_percent": -100, "whole_band_gap_of_the_insulating_spin_eV": 6.54, "with_spin_orbit": {"sizes_of_spin_moments_μB": {"Cd": 0.19}, "net_spin_moment_μB_per_formula_unit": 0.99}, "without_it_on_the_same_k_points": {"sizes_of_spin_moments_μB": {"Cd": 0.19}, "net_spin_moment_μB_per_formula_unit": 1.0}, "list_of_orders": [{"order": "parallel spins", "energy_meV_per_magnetic_atom": 0}, {"order": "spins opposed in 1/4 of the Cd–Cd pairs at 6.39 Å", "energy_meV_per_magnetic_atom": 8.3}, {"order": "spins opposed in half of the Cd–Cd pairs at 6.39 Å", "energy_meV_per_magnetic_atom": 14.7}, {"order": "spins opposed in 2/3 of the Cd–Cd pairs at 6.39 Å", "energy_meV_per_magnetic_atom": 31}]}, "structure": {"cell": {"a": 9.04}, "sites": [["Fr", "8c", 0.25, 0.25, 0.25], ["Na", "4a", 0, 0, 0], ["Cd", "4b", 0.5, 0.5, 0.5], ["F", "24e", 0.2613, 0, 0]], "relaxed_in": "r²SCAN", "starting_structure": "a guess, made by putting other elements into another crystal's structure, with its cell estimated from like compounds, by learned potentials and a fit to DFT's volumes"}, "ground_state": {"method": "r²SCAN", "program": "dft", "energy_above_hull_meV_per_atom": 9}, "notes_on_the_results": {"notes": ["By their coarse meshes of k-points, the list's energies can be several meV off.", "The polarisation is averaged over about 0.1 eV, and is negative since it favours the minority spin.", "This is the lowest state found from nine collinear starts. The list's distances and energies, per Cd, are from rougher runs with fewer k-points, on the structure relaxed from parallel spins. With the full k-points, and relaxed only where that promised a gain, the best other state of short period (spins opposed in half of the pairs at 6.39 Å) lies 14.6 meV per Cd higher. An order that turns over less often, as with two layers up and two down, or unevenly, as with one spin in four, lies closer to parallel spins, at +8.1 meV per Cd with the full k-points, but isn't counted as the best other state. The list leaves out the state without moments, which lies at +149.", "The Cd ions lie on a symmetry axis and, by a rough count from the net moment, may have their d level partly filled. Uniform strains that split it led to no clearly lower state, but no run started from a Jahn–Teller distortion that alternates from ion to ion. So r²SCAN could have missed a gap that needs such a distortion, or an order of the orbitals or charges.", "It is a half-metal, with its gap in the majority spin."]}}